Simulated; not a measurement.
{"series": "Adsorption of HF on wurtzite ZnO(10-10)", "what_changes": "how the surface is ended", "about": "These values are gathered from the members' own records, and the series may have further members that aren't given here. A pair of members is compared in the methods that have both. The methods disagree on it if two put it in opposite orders, each by more than any stated margin, and it's otherwise too close to tell if one is within that margin. Signs are counted likewise. A percentage is null where the mean size is within the margin. Agreement between methods doesn't show that they're right.", "quantities": [{"quantity": "adsorption energy, in eV", "methods_and_checks": ["Plane-wave PAW DFT, with one adsorbate in a periodic slab's cell. A learned potential proposed the poses, r²SCAN+rVV10 relaxed the best, and the other functionals took its lowest structure, which they relaxed again on metals and left as it was elsewhere, so another form may be lower in them. Each value is for the lowest structure found in which the adsorbate stays whole, counted from the clean slab and the free adsorbate, and is negative for binding. A member that reacted in every start, or in effect in its lowest structure, is missing. Reactions weren't searched for and no barrier was calculated, so a member with no remark on a lower product may be only metastable too. Members can also differ in their cell, as each one's coverage shows, and unlike surfaces in their slab's thickness and in how fully they're ended."], "members": [{"member": "fluorinated wurtzite ZnO(10-10), with 11.9 F per nm²", "note": "0.7 per nm²; hydrogen-bonded; counted from a metastable form of the clean slab; the search also met a lower product of a reaction, at -1.30 eV in r²SCAN+rVV10; its class is unchecked against measurements", "r²SCAN+rVV10": -0.61, "rev-vdW-DF2": -0.41, "RPBE-D3": -0.33, "HSE06-D3": -0.43, "ωB97M-V": -0.53}, {"member": "hydroxylated wurtzite ZnO(10-10), with 3.0 terminal OH, 3.0 bridging OH and 3.0 H₂O per nm²", "note": "0.7 per nm²; hydrogen-bonded; the search also met a lower product of a reaction, at -0.97 eV in r²SCAN+rVV10; its class is unchecked against measurements", "r²SCAN+rVV10": -0.84, "rev-vdW-DF2": -0.79, "RPBE-D3": -0.73, "HSE06-D3": -0.8, "ωB97M-V": -0.73}], "agreement": {"margin": 0.05, "all methods": {"on_each_member's_sign": {"agree": 2, "disagree": 0}, "on_each_pair's_order": {"agree": 1, "disagree": 0}}, "rev-vdW-DF2 against r²SCAN+rVV10": {"on_each_member's_sign": {"agree": 2, "disagree": 0}, "on_each_pair's_order": {"agree": 1, "disagree": 0}, "mean_difference": 0.125, "mean_absolute_difference_as_percent_of_the_mean_size": 17.2, "mean_absolute_difference_in_changes_between_members_as_percent_of_their_mean_size": 65.2}, "RPBE-D3 against r²SCAN+rVV10": {"on_each_member's_sign": {"agree": 2, "disagree": 0}, "on_each_pair's_order": {"agree": 1, "disagree": 0}, "mean_difference": 0.195, "mean_absolute_difference_as_percent_of_the_mean_size": 26.9, "mean_absolute_difference_in_changes_between_members_as_percent_of_their_mean_size": 73.9}, "HSE06-D3 against r²SCAN+rVV10": {"on_each_member's_sign": {"agree": 2, "disagree": 0}, "on_each_pair's_order": {"agree": 1, "disagree": 0}, "mean_difference": 0.11, "mean_absolute_difference_as_percent_of_the_mean_size": 15.2, "mean_absolute_difference_in_changes_between_members_as_percent_of_their_mean_size": 60.9}, "ωB97M-V against r²SCAN+rVV10": {"on_each_member's_sign": {"agree": 2, "disagree": 0}, "on_each_pair's_order": {"agree": 1, "disagree": 0}, "mean_difference": 0.095, "mean_absolute_difference_as_percent_of_the_mean_size": 13.1, "mean_absolute_difference_in_changes_between_members_as_percent_of_their_mean_size": 13.0}}}]}